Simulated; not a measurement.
{"series": "Substitutional Hf at the 1/2⟨111⟩ screw dislocation in bcc elements", "what_changes": "the host", "about": "These values are gathered from the members' own records, and the series may have further members that aren't given here. A pair of members is compared in the methods that have both. The methods disagree on it if two put it in opposite orders, each by more than any stated margin, and it's otherwise too close to tell if one is within that margin. Signs are counted likewise. A percentage is null where the mean size is within the margin. Agreement between methods doesn't show that they're right.", "quantities": [{"quantity": "the binding energy at the best place found, in eV (positive for attraction)", "methods_and_checks": ["Plane-wave PAW DFT, on periodic arrays of dislocations 1 to 4 nm apart. PBEsol relaxed the structures, or RPBE those of Fe, Co and Ni, and the other methods are single points. This kind of calculation narrowly missed its check against measurements. r²SCAN gave 9 of 13 bindings within a factor of 1.5 (median error 18%), while H in Al, N in Fe, O in Ta and Ag in Al were 36 to 70% too weak. Differences between like cases had 13 of 16 signs right, but a median error of 53%, where 50% was allowed. That covers only the hosts Al, Fe, Ni, Cu, Ag, Ta and W."], "members": [{"member": "Nb", "PBEsol": 0.18, "r²SCAN": 0.14, "RPBE": 0.15}, {"member": "Mo", "PBEsol": 0.06, "r²SCAN": 0.1, "RPBE": 0.09}, {"member": "Ta", "PBEsol": 0.2, "r²SCAN": 0.17, "RPBE": 0.16}, {"member": "W", "PBEsol": 0.08, "RPBE": 0.1}]}]}